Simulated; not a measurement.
{"property": "segregation of a dopant, solute or vacancy to a planar fault", "host": "ZnO", "host_structure": "wurtzite", "fault": "I2 stacking fault on (0 0 0 1)", "guest": "Fe on a site of Zn, at a charge of +1", "series": ["Guests on sites of Zn at the I2 stacking fault on (0 0 0 1) in wurtzite ZnO"], "definition": "A segregation energy is that of the cell with the guest at a site, less that with it at the reference, 12.7 Å from the fault's middle. A negative one means that the fault binds the guest. The cell has a uniform background of opposite charge, and no free carriers. The record is for this charge alone, which needn't be the stable one. The fault is polar: in r²SCAN an electron's potential energy steps by −0.168 eV across it, as the height rises towards the cation face. So a positive guest lies 0.168 eV higher anywhere above the fault, until free carriers screen the step. Its energies are shifted to count from the crystal on the other side, with the repeated cell's own field taken out. Every method takes r²SCAN's step, so they agree more than they otherwise would.", "method": "r²SCAN, with plane waves and PAW, in a fixed periodic cell of 240 sites, in which the faults lie 26 Å apart and the guest 11.2 Å from its images. The learned potential PET-MAD, which knows no charge, relaxed 24 starts, with the guest or its neighbours pushed off each site. r²SCAN relaxed every atom, from each ideal site, shaken and without symmetry. The plane waves faded out smoothly about a cutoff of 540 eV, with Gaussian smearing of 0.01 eV, and energies are taken to zero width. The k-mesh was 2×2×1, shifted off Γ. The DFT code's search for lower electronic states ran on each final structure, and included magnetic ones. HSE06 and PBEsol repeated the main sites as single points on r²SCAN's structures, at 510 and 510 eV. The structures were scaled by 0.999 for PBEsol, which brings the pure host to that functional's own volume. There is no spin–orbit coupling, and no vibration or temperature. Neighbours are listed out to 2.40 Å, or to 1.22 times the nearest one's distance if that is more.", "known_errors": "No segregation energy has been checked against a measurement. Wider or longer cells moved ten guests' energies by 0.003 eV (3%) on average, and at most by 0.019. A search with about three times the starts, and harder shakes, changed one of 32 cases drawn at random by over 0.01 eV: an interstitial H, by 0.08. None of those guests had a lone pair.", "segregation_energy_on_the_site_nearest_the_fault's_middle_eV": {"r2SCAN": 0.106, "HSE06": 0.109, "PBEsol": 0.102}, "agreement": "The methods agree on the sign. They span 0.007, or 7% of their mean size.", "lowest_site_near_the_fault": {"height_ang": -4.91, "segregation_energy_eV": {"r2SCAN": 0.003, "HSE06": -0.008, "PBEsol": 0.009}}, "sites": [{"height_ang": 0.32, "segregation_energy_eV": {"r2SCAN": 0.106, "HSE06": 0.109, "PBEsol": 0.102}, "r2SCAN": {"without_the_guest": {"stacking": "cubic", "neighbours_ang": "3 O at 1.972, 1 O at 1.982", "bader_charge_e": 1.28}, "neighbours_ang": "4 O at 1.901", "move_off_the_site_ang": 0.01, "bader_charge_e": 1.73, "moment_muB": 4.01, "gap_on_a_mesh_that_misses_the_band_edges_eV": 1.61}}, {"height_ang": -2.3, "segregation_energy_eV": {"r2SCAN": 0.026, "HSE06": 0.016, "PBEsol": 0.031}, "r2SCAN": {"without_the_guest": {"stacking": "cubic", "neighbours_ang": "3 O at 1.972, 1 O at 1.982", "bader_charge_e": 1.29}, "neighbours_ang": "3 O at 1.900, 1 O at 1.905", "move_off_the_site_ang": 0.02, "bader_charge_e": 1.74, "moment_muB": 4.02, "gap_on_a_mesh_that_misses_the_band_edges_eV": 1.65}}, {"height_ang": 2.93, "segregation_energy_eV": {"r2SCAN": 0.17}, "r2SCAN": {"without_the_guest": {"stacking": "hexagonal", "neighbours_ang": "3 O at 1.972, 1 O at 1.977", "bader_charge_e": 1.28}, "neighbours_ang": "4 O at 1.900", "move_off_the_site_ang": 0.0, "bader_charge_e": 1.73, "moment_muB": 4.01, "gap_on_a_mesh_that_misses_the_band_edges_eV": 1.59}}, {"height_ang": -4.91, "segregation_energy_eV": {"r2SCAN": 0.003, "HSE06": -0.008, "PBEsol": 0.009}, "r2SCAN": {"without_the_guest": {"stacking": "hexagonal", "neighbours_ang": "3 O at 1.971, 1 O at 1.977", "bader_charge_e": 1.29}, "neighbours_ang": "4 O at 1.900", "move_off_the_site_ang": 0.01, "bader_charge_e": 1.74, "moment_muB": 4.02, "gap_on_a_mesh_that_misses_the_band_edges_eV": 1.7}}, {"height_ang": 10.75, "segregation_energy_eV": {"r2SCAN": 0.168}, "r2SCAN": {"without_the_guest": {"stacking": "hexagonal", "neighbours_ang": "3 O at 1.971, 1 O at 1.977", "bader_charge_e": 1.29}, "neighbours_ang": "4 O at 1.900", "move_off_the_site_ang": 0.01, "bader_charge_e": 1.74, "moment_muB": 4.02, "gap_on_a_mesh_that_misses_the_band_edges_eV": 1.65}}, {"height_ang": -12.73, "role": "the reference", "stands_at_eV": 0.0, "r2SCAN": {"without_the_guest": {"stacking": "hexagonal", "neighbours_ang": "3 O at 1.971, 1 O at 1.977", "bader_charge_e": 1.29}, "neighbours_ang": "4 O at 1.900", "move_off_the_site_ang": 0.01, "bader_charge_e": 1.74, "moment_muB": 4.02, "gap_on_a_mesh_that_misses_the_band_edges_eV": 1.7}}], "clean_fault_r2SCAN": {"energy_mJ_per_m2": 68.4, "expansion_along_the_normal_ang": 0.025, "volume_for_each_site_ang3": 11.82}, "perfect_crystal_r2SCAN": {"space_group": "P6_3mc (186)", "unstrained_cell_to_which_the_indices_refer": {"a_ang": 3.236, "b_ang": 3.236, "c_ang": 5.212, "alpha": 90.0, "beta": 90.0, "gamma": 120.0}, "bulk_modulus_at_fixed_shape_and_sites_GPa": 150, "unstrained_gap_eV": 1.26}, "structures_r2SCAN": {"about": "The atoms are those nearest the guest, in Å from it, with z along the fault's normal.", "cell_ang": [[9.707, -5.604, 0.0], [0.0, 11.208, 0.0], [-1.618, -0.934, 26.083]], "at_a_height_of_0.32_ang": ["Fe 0.000 0.000 0.000", "O -1.558 -0.899 -0.612", "O 0.000 1.799 -0.612", "O 1.558 -0.899 -0.612", "O 0.000 0.000 1.903", "Zn 1.641 0.948 2.630", "Zn 0.000 -1.895 2.630", "Zn -1.641 0.948 2.630", "Zn -1.620 -0.936 -2.655", "Zn 0.000 1.871 -2.655", "Zn 1.620 -0.936 -2.655", "Zn -1.622 -2.829 0.003", "Zn 1.639 2.819 0.004", "Zn 3.261 0.010 0.003", "Zn 1.622 -2.829 0.003", "Zn -3.261 0.010 0.003", "Zn -1.639 2.819 0.004"], "at_the_reference": ["Fe 0.000 0.000 0.000", "O 0.000 0.000 1.899", "O -1.561 -0.901 -0.605", "O 1.561 -0.901 -0.605", "O 0.000 1.802 -0.605", "O 0.000 0.000 -3.212", "Zn -1.625 -0.938 -2.641", "Zn 1.625 -0.938 -2.641", "Zn 0.000 1.876 -2.641", "Zn 1.640 -0.947 2.633", "Zn -1.641 -0.947 2.633", "Zn 0.000 1.894 2.633", "Zn 1.639 2.819 0.007", "Zn 3.261 0.010 0.007", "Zn -1.621 -2.830 0.007", "Zn 1.621 -2.829 0.007", "Zn -3.261 0.010 0.007", "Zn -1.640 2.819 0.007"]}, "run_times": ["r²SCAN relaxation of the perfect crystal, in the DFT code (4 atoms): 13 s on 8 vCPUs (AMD EPYC).", "r²SCAN relaxation of a fault, with single points of it and of the perfect crystal, in the DFT code, 2 runs (20 to 36 atoms): 61 to 100 s each on 16 vCPUs (AMD EPYC).", "a search of a guest's sites and forms on the learned potential PET-MAD (240 atoms): 172 s on 16 vCPUs (AMD EPYC).", "r²SCAN runs of the wide cell without a guest, in the DFT code, 2 runs (240 atoms): 51 to 207 s each on 16 vCPUs (AMD EPYC, Intel Xeon).", "r²SCAN relaxation and single point of a guest at one site, in the DFT code, 6 runs (240 atoms): 955 to 1,330 s each on 16 vCPUs (AMD EPYC, Intel Xeon).", "HSE06 single points on r²SCAN's structures, in the DFT code (240 atoms): 203 s on one H100.", "PBEsol search for the perfect crystal's volume, in the DFT code (4 atoms): 4 s on 8 vCPUs (AMD EPYC).", "PBEsol single points on r²SCAN's structures, in the DFT code, 4 runs (240 atoms): 328 to 449 s each on 16 vCPUs (AMD EPYC, Intel Xeon)."]}